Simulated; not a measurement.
{"series": "Adsorption of ammonia and the methylamines on TiN(111), with a full layer of NH in the places of the next N, beyond DFT", "what_changes": "the number of methyl groups", "about": "These values are gathered from the members' own records, and the series may have further members that aren't given here. A pair of members is compared in the methods that have both. The methods disagree on it if two put it in opposite orders, each by more than any stated margin, and it's otherwise too close to tell if one is within that margin. Signs are counted likewise. A percentage is null where the mean size is within the margin. Agreement between methods doesn't show that they're right.", "quantities": [{"quantity": "adsorption energy, in eV", "methods_and_checks": ["Plane-wave PAW DFT, with one adsorbate in a periodic slab's cell. A learned potential proposed the poses, r²SCAN+rVV10 relaxed the best, and the other functionals took its lowest structure, which they relaxed again on metals and left as it was elsewhere, so another form may be lower in them. Each value is for the lowest structure found in which the adsorbate stays whole, counted from the clean slab and the free adsorbate, and is negative for binding. A member that reacted in every start, or in effect in its lowest structure, is missing. Reactions weren't searched for and no barrier was calculated, so a member with no remark on a lower product may be only metastable too. Members can also differ in their cell, as each one's coverage shows, and unlike surfaces in their slab's thickness and in how fully they're ended. The methods beyond DFT are single points on r²SCAN+rVV10's structures. The RPA takes the whole slab and PBEsol's orbitals, and rSE adds renormalised single excitations. A CCSD(T)-corrected value is RPA+rSE's on the slab, or failing that r²SCAN+rVV10's, plus CCSD(T)'s difference from it on a capped cluster."], "members": [{"member": "NH3", "note": "1.1 per nm²; hydrogen-bonded; in r²SCAN+rVV10 its class is unchecked against measurements; in RPA its class is unchecked against measurements", "RPA": -0.16, "r²SCAN+rVV10": -0.23, "rev-vdW-DF2": -0.2, "vdW-DF2": -0.2}, {"member": "MeNH2", "note": "1.1 per nm²; no bond to the surface; in r²SCAN+rVV10 its class is unchecked against measurements; in RPA its class is unchecked against measurements", "RPA": -0.24, "r²SCAN+rVV10": -0.33, "rev-vdW-DF2": -0.27, "vdW-DF2": -0.27}, {"member": "HNMe2", "note": "1.1 per nm²; no bond to the surface; in r²SCAN+rVV10 its class is unchecked against measurements; in RPA its class is unchecked against measurements", "RPA": -0.32, "r²SCAN+rVV10": -0.43, "rev-vdW-DF2": -0.36, "vdW-DF2": -0.35}], "agreement": {"margin": 0.05, "all methods": {"on_each_member's_sign": {"agree": 3, "disagree": 0}, "on_each_pair's_order": {"agree": 3, "disagree": 0}}, "r²SCAN+rVV10 against RPA": {"on_each_member's_sign": {"agree": 3, "disagree": 0}, "on_each_pair's_order": {"agree": 3, "disagree": 0}, "mean_difference": -0.09, "mean_absolute_difference_as_percent_of_the_mean_size": 37.5, "mean_absolute_difference_in_changes_between_members_as_percent_of_their_mean_size": 25.0}, "rev-vdW-DF2 against RPA": {"on_each_member's_sign": {"agree": 3, "disagree": 0}, "on_each_pair's_order": {"agree": 3, "disagree": 0}, "mean_difference": -0.0367, "mean_absolute_difference_as_percent_of_the_mean_size": 15.3, "mean_absolute_difference_in_changes_between_members_as_percent_of_their_mean_size": 6.2}, "vdW-DF2 against RPA": {"on_each_member's_sign": {"agree": 3, "disagree": 0}, "on_each_pair's_order": {"agree": 3, "disagree": 0}, "mean_difference": -0.0333, "mean_absolute_difference_as_percent_of_the_mean_size": 13.9, "mean_absolute_difference_in_changes_between_members_as_percent_of_their_mean_size": 6.3}}}]}